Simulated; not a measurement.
{"material": "amorphous Si₄₀La₃₇Al₂₃ oxynitride with 20% N", "family": "silicate, aluminate and oxynitride glasses", "design": {"Al": 23, "Mg": 0, "Sr": 0, "La": 37, "Y": 0, "Sc": 0, "Ta": 0, "Ti": 0, "nitrogen": 20}, "nominal_atomic_percent": {"Si": 15.71, "La": 14.54, "Al": 9.04, "O": 48.57, "N": 12.14}, "method": "One small cell of this glass, which a learned potential quenched from the melt. r²SCAN in the DFT code relaxed the atoms without spin, in a cell whose volume the potential had set, and HSE06 was run on the result. A gap lies between a cell's highest filled and lowest empty levels at Γ, so tail and defect states count. The formation energy is from the elements' crystals and O₂ and N₂ molecules, with no correction. The quench is many orders of magnitude faster than any real melt's, and the glass has no hydrogen or pores, so a deposited film may be denser or lighter. This composition may crystallise, unmix or lose nitrogen when it is really melted.", "check_against_measurements": "None of these values has been checked against measurements.", "atoms_in_the_cell": {"Al": 7, "La": 12, "N": 9, "O": 39, "Si": 12}, "shows_crystalline_order": false, "formation_energy_ev_per_atom": -2.959, "r2scan_gap_ev": 3.567, "hse06_gap_ev": 4.565, "relaxation": {"converged": true, "steps": 7, "energy_change_ev": -0.101, "largest_force_left_ev_per_angstrom": 0.038}, "structure_from_the_learned_potential": {"cubic_cell_side_angstrom": 10.374, "positions_angstrom": {"Al": [[6.922, 4.403, 6.29], [7.018, 6.867, 4.606], [8.102, 1.165, 5.682], [1.751, 0.422, 8.843], [0.116, 4.856, 3.863], [0.655, 0.167, 5.874], [4.695, 2.236, 3.333]], "La": [[5.197, 1.935, 7.744], [4.3, 9.112, 3.333], [9.988, 3.5, 6.797], [1.167, 7.237, 8.954], [5.006, 9.23, 9.83], [7.623, 6.135, 9.415], [0.326, 0.383, 2.574], [7.563, 3.973, 2.797], [8.669, 9.939, 8.696], [3.19, 2.321, 0.717], [2.607, 6.022, 5.587], [4.333, 5.822, 1.406]], "N": [[1.403, 4.052, 4.933], [1.773, 6.171, 1.15], [8.714, 7.223, 5.229], [8.229, 5.273, 7.237], [9.09, 2.258, 9.378], [4.749, 10.074, 6.863], [8.128, 1.655, 1.588], [0.625, 6.691, 3.778], [6.681, 9.683, 2.592]], "O": [[8.59, 0.813, 4.022], [5.4, 4.442, 7.268], [7.32, 2.638, 6.327], [1.774, 8.804, 2.403], [9.08, 4.076, 4.582], [3.248, 6.78, 3.3], [4.115, 3.587, 9.29], [9.964, 4.642, 2.158], [4.793, 3.648, 2.27], [9.179, 7.683, 7.995], [0.539, 9.515, 9.068], [7.673, 8.23, 0.444], [7.328, 10.205, 6.488], [6.972, 6.969, 2.788], [6.611, 1.33, 9.559], [6.518, 8.429, 8.116], [1.991, 10.337, 7.029], [6.483, 5.195, 4.775], [4.493, 8.08, 1.253], [1.259, 1.277, 4.698], [3.164, 8.443, 8.348], [9.154, 8.476, 2.754], [9.87, 5.878, 10.139], [1.82, 2.541, 2.661], [3.655, 2.503, 4.712], [0.187, 9.226, 4.832], [7.26, 3.878, 0.307], [0.968, 3.756, 0.084], [5.151, 6.016, 9.5], [3.038, 5.614, 7.881], [4.087, 0.878, 2.381], [3.444, 0.652, 9.394], [1.187, 2.113, 8.425], [0.415, 6.098, 6.805], [9.647, 0.993, 6.581], [6.366, 1.865, 3.685], [5.966, 8.071, 5.389], [0.997, 1.182, 0.334], [3.005, 8.36, 5.616]], "Si": [[7.733, 2.3, 0.041], [6.127, 9.1, 6.664], [7.381, 0.814, 2.85], [9.195, 6.597, 6.749], [0.443, 5.134, 0.858], [9.856, 7.905, 4.187], [3.276, 9.258, 6.926], [2.07, 2.656, 4.272], [4.398, 4.977, 8.477], [7.596, 8.365, 2.079], [1.776, 7.173, 2.573], [0.302, 2.387, 9.798]]}}, "structure_relaxed_by_dft": {"cubic_cell_side_angstrom": 10.374, "positions_angstrom": {"Al": [[6.924, 4.417, 6.308], [7.011, 6.871, 4.601], [8.08, 1.189, 5.636], [1.749, 0.421, 8.852], [0.081, 4.859, 3.87], [0.646, 0.166, 5.863], [4.72, 2.228, 3.39]], "La": [[5.157, 1.936, 7.783], [4.335, 9.081, 3.337], [10.01, 3.52, 6.802], [1.138, 7.241, 8.948], [4.996, 9.099, 9.77], [7.638, 6.122, 9.426], [0.377, 0.379, 2.587], [7.528, 3.953, 2.791], [8.654, 9.967, 8.641], [3.224, 2.281, 0.751], [2.628, 6.003, 5.574], [4.314, 5.757, 1.371]], "N": [[1.371, 4.045, 4.921], [1.762, 6.16, 1.159], [8.709, 7.229, 5.222], [8.247, 5.281, 7.239], [9.098, 2.252, 9.387], [4.724, 10.073, 6.841], [8.043, 1.718, 1.587], [0.636, 6.689, 3.782], [6.699, 9.68, 2.608]], "O": [[8.631, 0.832, 3.988], [5.416, 4.433, 7.327], [7.32, 2.655, 6.348], [1.798, 8.787, 2.382], [9.037, 4.104, 4.596], [3.265, 6.748, 3.286], [4.146, 3.668, 9.408], [9.941, 4.657, 2.16], [4.85, 3.62, 2.303], [9.224, 7.688, 7.985], [0.522, 9.529, 9.098], [7.662, 8.235, 0.44], [7.31, 10.229, 6.453], [6.979, 6.963, 2.783], [6.605, 1.372, 9.533], [6.544, 8.436, 8.058], [1.968, 10.321, 7.037], [6.448, 5.219, 4.813], [4.539, 8.03, 1.248], [1.294, 1.266, 4.702], [3.148, 8.412, 8.302], [9.16, 8.464, 2.742], [9.875, 5.848, 10.123], [1.825, 2.529, 2.665], [3.649, 2.542, 4.739], [0.181, 9.235, 4.811], [7.262, 3.928, 0.26], [0.979, 3.744, 0.105], [5.134, 6.12, 9.47], [3.026, 5.583, 7.89], [4.087, 0.869, 2.451], [3.449, 0.638, 9.397], [1.194, 2.12, 8.437], [0.419, 6.093, 6.79], [9.63, 0.995, 6.565], [6.382, 1.816, 3.776], [5.956, 8.09, 5.357], [1.009, 1.171, 0.349], [2.983, 8.37, 5.575]], "Si": [[7.717, 2.342, 0.019], [6.114, 9.124, 6.624], [7.384, 0.814, 2.857], [9.203, 6.602, 6.736], [0.435, 5.118, 0.859], [9.858, 7.901, 4.176], [3.253, 9.246, 6.893], [2.071, 2.665, 4.275], [4.399, 5.011, 8.508], [7.599, 8.363, 2.074], [1.79, 7.159, 2.58], [0.314, 2.375, 9.818]]}}, "run_times": ["a learned potential's quench at 7 K/ps in LAMMPS, 4 melts to a run, 4 runs (400 to 402 atoms): 2,925 to 2,996 s each on 4 vCPUs (Intel Xeon).", "a learned potential's quench of 6 small cells in LAMMPS (79 atoms): 263 s on 4 vCPUs (AMD EPYC).", "r²SCAN relaxation, 6 runs (79 to 81 atoms): 41 to 109 s each on 16 vCPUs (Intel Xeon).", "r²SCAN single point, 6 runs (79 to 81 atoms): 5 to 13 s each on 16 vCPUs (Intel Xeon).", "HSE06 single point, 6 runs (79 to 81 atoms): 21 to 38 s each on 16 vCPUs (Intel Xeon)."]}